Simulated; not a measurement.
{"formula": "V5Mo", "space_group": "P-3m1", "property": "plasma frequency and Fermi velocity", "method": {"name": "r²SCAN", "program": "The DFT code and BoltzTraP2 26.3.1", "known_error": "In our tests on 28 metals, its plasma frequencies missed the measured ones by 13% in the median and were mostly too high, most of all in the magnets Fe and FeSn, at 1.7 and 2.6 times the measured."}, "notes": ["BoltzTraP2 interpolated the bands from 724 irreducible k-points. The sums over the Fermi surface are at 300 K, without spin–orbit coupling. The plasma frequency is Drude's, unscreened. All electrons are taken to have one mean free path λ, which isn't calculated. Correlations that make electrons heavier are left out.", "These are the figures of the magnetic order that is given, and can change much with that order.", "The remaining notes are on the crystal's structure and ground state.", "r²SCAN can give a metal moments that are too large, or that the real one lacks, and can choose the wrong order."], "structure": {"cell": {"a": 4.236, "c": 5.317}, "sites": [["V", "1a", 0, 0, 0], ["V", "2d", "1/3", "2/3", 0.1534], ["V", "2d", "1/3", "2/3", 0.6614], ["Mo", "1b", 0, 0, 0.5]], "relaxed_in": "r²SCAN", "starting_structure": "a guess, made by putting other elements into another crystal's structure, and relaxing or resizing it with learned potentials"}, "values": {"plasma_frequency_eV": 4.28, "rms_fermi_velocity_1e5_m_per_s": 2.94, "resistivity_times_mean_free_path_1e-16_ohm_m2": 8.56, "lowest_plasma_frequency_eV": 4.09, "highest_plasma_frequency_eV": 4.64, "resistivity_times_mean_free_path_along_best_axis_1e-16_ohm_m2": 7.67, "resistivity_times_mean_free_path_along_worst_axis_1e-16_ohm_m2": 9.09}, "ground_state": {"method": "r²SCAN", "program": "dft", "energy_above_hull_meV_per_atom": 3, "magnetic_order": "antiferromagnetic"}, "notes_on_the_results": {"notes": ["The plasma frequency is 4.09 eV in the ab plane and 4.64 along c, with a root mean square of 4.28. On their own k-mesh, these sums have 1.12 states per eV and atom at the Fermi level.", "The resistivity times λ is 9.09 × 10⁻¹⁶ Ω m² in the ab plane and 7.67 along c, with a harmonic mean of 8.56."]}, "run_times": {"this_property": ["r²SCAN single point with band energies, 5 runs (6 atoms, 1,152 k-points, spin-polarised): from 12 s (bands at 101 k-points) to 42 s (bands at 320 k-points) on 16 vCPUs, summing to 2.0 min.", "BoltzTraP2, band interpolation and Boltzmann transport, 3 runs (6 atoms, 12 bands): from 10 s (101 irreducible k-points) to 13 s (724 irreducible k-points) on 4 vCPUs (Intel Xeon), summing to 36 s.", "Together these used 34 vCPU-minutes."]}}